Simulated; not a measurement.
{"reaction": "MoOF4 + Si(OH)3(Si(OH)3) → MoO(Si(OH)3)F3 + SiF(OH)3", "site": "Si(OH)3(Si(OH)3) stands for an oxygen vacancy, which is an Si–Si bond. The surface is silica.", "what": "Exchange. It breaks Mo–F and Si–Si, and makes Mo–Si and Si–F.", "about": "In area-selective deposition, unwanted growth often starts at a few sites or flaws of the surface that should stay bare. This is one first reaction at such a site, of a precursor, a fragment of one, an inhibitor, a co-reactant or a by-product. The second reactant is a small molecule that stands for one site of a surface, and its other groups only cap the bonds that would go on into the solid. It's free in the gas, so it lacks the solid's stiffness, crowding and neighbouring sites, and a cap that bends round and binds can set a value or a trend. Each molecule is taken as a monomer, though some dimerise, as many of Al's do. The entropies and rates are those of two free molecules, so they don't give a chance of sticking to a surface. The reaction was listed by rule, so the same pair may react faster in another way, and its molecules may never have been made. A complex may be held by a cap, and needn't be the lowest. Formulas show which atoms were joined at the start, and no multiple bonds.", "method": {"program": "PySCF 2.15.1, in Gaussian basis sets with density fitting. Elements beyond Kr have scalar-relativistic core potentials, and lighter ones no relativity.", "search": "The learned potential OrbMol-v2 searched each molecule's shapes, conformers and spins. It sought the path from random guesses with the bonds half made, and by drawing the free molecules together, and followed each saddle down on both sides. Isomers of one complex are taken to interconvert freely.", "structures": "The lowest few forms of each molecule and the lowest path's saddles were relaxed in ωB97X-D3(BJ), in def2-TZVP with def2-SVP on C and H. So were that path's intermediates, and the reactants' complex and the deepest one where the potential binds them by over 34 kJ/mol, in one whole spin. That functional also gave the harmonic vibrations (by finite differences), the dipoles, the Mayer bond orders and the Hirshfeld charges, whose free atoms are spherical, spin-restricted Hartree–Fock ones. A structure that is marked as repeated is ωB97X-V's instead, as are its vibrations.", "energies": "Single points on those structures in def2-TZVPD, with no counterpoise correction. ωB97M-V is the main method, and each molecule has the spin that is lowest in it. Open shells are unrestricted, and so is a singlet saddle, pair's complex or molecule with a partly filled d shell, where ωB97X-D3(BJ) finds that lower. Those states were tested for stability only in that functional, from which the others start. The d⁰ molecules of Cr, Ru and Os were tested too, unless a doubt says otherwise, but are taken as open shells only where all four functionals prefer that by 8 kJ/mol or more, since exact exchange favours it. Other singlet molecules are restricted and untested. r²SCAN has no exact exchange, and usually puts barriers too low. Spin–orbit coupling is left out, but for the levels of free O, OH and halogen atoms, which are from separate first-order PBE0 runs in our DFT code.", "CCSD(T)": "On restricted Hartree–Fock orbitals with a frozen core, in def2-TZVPP, plus MP2's change on going to def2-QZVPP. It isn't extrapolated to a complete basis. Transition metals' outer s and p shells, and the d shells of Ga to Br and In to I, are correlated in these valence bases with no counterpoise correction, which overbinds their saddles and complexes (by up to 26 kJ/mol, or 39%, in a few tests in MP2).", "thermal_terms": "Ideal gases at 1 bar, of rigid rotors with unscaled harmonic vibrations, each in one conformer. The entropy of modes under about 100 cm⁻¹ is damped by Grimme's formula. All the methods share these terms.", "rates": "Transition-state theory from the free reactants over each saddle, with Eckart's tunnelling. That is in series with their meeting, as hard spheres 5 Å across, and with the products' parting, by detailed balance with such a meeting (or for a single product, with its falling apart at kT/h). They're forward rates, in the limit of high pressure, with any complex in a steady state. An error of 10 kJ/mol changes one eightfold at 300 °C. The shared entropies' error can be tenfold too, and isn't in the spread."}, "known_errors": ["Against measurements on small molecules, ωB97M-V missed three of our five marks. Its reaction enthalpies are off by 7 kJ/mol on average (8%) in 27 cases with no transition metal, which passed, and by 20 (24%) in 14 with one, which missed. Its 16 rates of abstraction are off threefold on average, which passed. Its 12 other rates are off twentyfold, and their changes between like cases by 106%, which missed. The worst are its only two of transition metals: Ti(NMe2)4 with NH3 is ten million times too slow, for no known reason, and Fe(CO)4 with H2, which changes spin, 20,000 times too fast. Its 20 activation energies are off by 7 kJ/mol (42%), which missed. In that order CCSD(T), which lacks that Ti case, is off by 6%, 16%, elevenfold, eightfold and 21%. Four more cases have no calculated rate. Nearly all the rates are of silanes and germanes, and none is of Mo, W, Ru, Rh or Ir, nor of an exchange between centres, a silylation, an addition to an oxo or a transfer of O.", "In 47 random cases with a rate, most of them small, a separate search from other random starts gave one over ten times higher in 1 (2%), by 300,000 times, and over ten times lower in 2.", "DFT refines only the potential's lowest saddle for a stage, unless that fails. ", "No site's model was checked against a measurement on a surface. So a small difference between two sites may be chance."], "molecules": {"MoOF4": {"spin": "singlet", "reacting_bonds": ["Mo–F 1.84 Å, order 0.90"], "charges_e": ["Mo +1.13"], "dipole_D": 0.24, "symmetry_number": 4}, "Si(OH)3(Si(OH)3)": {"spin": "singlet", "reacting_bonds": ["Si–Si 2.32 Å, order 0.88"], "charges_e": ["Si +0.42"], "dipole_D": 0.12, "symmetry_number": 2}, "MoO(Si(OH)3)F3": {"spin": "singlet", "reacting_bonds": ["Mo–Si 2.55 Å, order 0.81"], "charges_e": ["Mo +0.90"], "dipole_D": 1.21, "symmetry_number": 1}, "SiF(OH)3": {"spin": "singlet", "reacting_bonds": ["Si–F 1.59 Å, order 1.14"], "charges_e": ["Si +0.59"], "dipole_D": 2.12, "symmetry_number": 1}}, "reaction_enthalpy_at_298_K_kJ_mol": {"ωB97M-V": -97.5, "PW6B95-D3(BJ)": -90.9, "PBE0-D3(BJ)": -78.8, "r²SCAN-D4": -67.2, "CCSD(T)": -97.8, "range": "30.6 kJ/mol, 35% of their mean size", "signs": "agree"}, "of_which_zero_point_kJ_mol": -0.7, "reaction_entropy_at_298_K_J_mol_K": 26.4, "ωB97M-V_reaction_free_energy_at_1_bar_kJ_mol": {"100 °C": -107.4, "200 °C": -110.2, "300 °C": -113.1, "400 °C": -115.9}, "paths": [{"whole_spin": "singlet", "tries": 608, "path": "The lowest found. A lower one may exist.", "stages": [{"repeated": "So it was repeated in ωB97X-V, which gave any structure and vibrations here. ", "imaginary_mode_cm-1": "136i", "enthalpy_over_the_free_reactants_at_298_K_kJ_mol": {"ωB97M-V": 57.6, "PW6B95-D3(BJ)": 48.1, "PBE0-D3(BJ)": 61.3, "r²SCAN-D4": 51.2, "range": "13.2 kJ/mol, 24% of their mean size", "signs": "agree"}, "of_which_zero_point_kJ_mol": 6.6, "entropy_at_298_K_J_mol_K": -203.5, "parting": ["Mo–F 2.34 Å, order 0.21", "Si–Si 2.55 Å, order 0.64"], "forming": ["Mo–Si 3.03 Å, order 0.27", "Si–F 1.69 Å, order 0.76"], "other_bonds_between_the_two": ["Mo–O 2.11 Å, order 0.47", "Mo–Si 3.45 Å, order 0.13"], "charge_on_the_first_reactants_atoms_e": 0.05, "structure_Å": "Mo 0.00 0.00 0.00; F -0.01 1.61 -0.85; F 1.13 -0.28 -2.03; F 1.74 0.14 0.54; F -1.33 -0.71 -1.02; O -0.80 0.48 1.34; O 0.29 -4.25 -0.38; H -0.12 -4.28 -1.26; Si 1.06 -2.83 -0.15; O 0.03 -1.90 0.93; H 0.03 -2.02 1.89; O 2.32 -3.06 0.88; H 3.17 -3.15 0.43; Si 1.57 -1.86 -2.45; O 0.30 -2.84 -2.90; H 0.22 -2.91 -3.86; O 2.11 -1.40 -3.98; H 1.81 -0.55 -4.30; O 3.03 -2.51 -1.95; H 3.70 -2.47 -2.65"}], "lowest_complexes_found": [{"what": "the products' complex", "enthalpy_over_the_free_reactants_at_298_K_kJ_mol": {"ωB97M-V": -162.9, "PW6B95-D3(BJ)": -155.8, "PBE0-D3(BJ)": -139.8, "r²SCAN-D4": -135.1, "range": "27.8 kJ/mol, 19% of their mean size", "signs": "agree"}, "entropy_at_298_K_J_mol_K": -178.7, "parting": ["Mo–F 4.04 Å, order 0.00", "Si–Si 4.07 Å, order 0.00"], "forming": ["Mo–Si 2.57 Å, order 0.84", "Si–F 1.59 Å, order 1.13"], "other_bonds_between_the_two": ["Mo–O 2.43 Å, order 0.24"], "charge_on_the_first_reactants_atoms_e": -0.28}, {"what": "the reactants' complex", "enthalpy_over_the_free_reactants_at_298_K_kJ_mol": {"ωB97M-V": -83.4, "PW6B95-D3(BJ)": -80.8, "PBE0-D3(BJ)": -76.5, "r²SCAN-D4": -82.1, "range": "6.9 kJ/mol, 9% of their mean size", "signs": "agree"}, "entropy_at_298_K_J_mol_K": -173.9, "parting": ["Mo–F 1.86 Å, order 0.86", "Si–Si 2.33 Å, order 0.87"], "forming": ["Mo–Si 3.62 Å, order 0.00", "Si–F 3.30 Å, order 0.00"], "other_bonds_between_the_two": ["Mo–O 2.33 Å, order 0.26"], "charge_on_the_first_reactants_atoms_e": -0.08}]}], "rates": {"°C": [100, 200, 300, 400], "log10_rate_constant_cm3_per_molecule_and_s": {"ωB97M-V": [-25.1, -23.3, -22.0, -21.1], "PW6B95-D3(BJ)": [-23.8, -22.2, -21.2, -20.4], "PBE0-D3(BJ)": [-25.6, -23.7, -22.3, -21.4], "r²SCAN-D4": [-24.2, -22.6, -21.4, -20.6], "range": [1.8, 1.5, 1.1, 1.0]}, "ωB97M-V_log10_chance_per_collision": [-15.5, -13.7, -12.5, -11.6], "ωB97M-V_limited_at_300_°C_by": "a saddle", "ωB97M-V_tunnelling_factor_at_the_highest_saddle": [1.0, 1.0, 1.0, 1.0]}, "doubts": ["Some of these results are doubtful; see the notes after them."], "notes_on_the_results": {"doubts": ["The highest saddle is also held by another of the model's groups (Mo–O 2.11 Å, order 0.47). Unless that is a neighbouring group of the site itself, a surface may not offer it, so the saddle may lie too low."]}, "run_times": ["search over shapes, conformers and spins, with the learned potential OrbMol-v2, 4 runs (6 to 14 atoms): 15 to 56 s each on 4 vCPUs (AMD EPYC, Intel Xeon).", "ωB97X-D3(BJ) relaxations and vibrations, and single points in four functionals, in PySCF, 3 runs (6 to 14 atoms): 162 to 511 s each on 8 vCPUs (AMD EPYC).", "ωB97X-D3(BJ) relaxations and vibrations, and single points in four functionals, in PySCF (12 atoms): 955 s on 16 vCPUs (AMD EPYC).", "search for a reaction's path, with the learned potential OrbMol-v2, 2 runs (20 atoms): 2,770 to 2,964 s each on 16 vCPUs (AMD EPYC).", "ωB97X-D3(BJ) saddle search and vibrations, and single points in four functionals, in PySCF (20 atoms): 5,603 s on 32 vCPUs (AMD EPYC).", "ωB97X-V saddle search and vibrations, and single points in four functionals, in PySCF (20 atoms): 3,908 s on 32 vCPUs (AMD EPYC).", "ωB97X-D3(BJ) relaxation of a complex, its vibrations, and single points in four functionals, in PySCF, 2 runs (20 atoms): 2,998 to 3,040 s each on 32 vCPUs (AMD EPYC).", "CCSD(T) in a triple-zeta basis, and MP2 in that and a quadruple-zeta one, in PySCF, 2 runs (6 to 8 atoms): 165 to 485 s each on 8 vCPUs (AMD EPYC).", "CCSD(T) in a triple-zeta basis, and MP2 in that and a quadruple-zeta one, in PySCF (14 atoms): 1,543 s on 16 vCPUs (AMD EPYC).", "CCSD(T) in a triple-zeta basis, and MP2 in that and a quadruple-zeta one, in PySCF (12 atoms): 4,019 s on 32 vCPUs (AMD EPYC)."]}